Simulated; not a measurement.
{"formula": "Ca4Au5Ga3", "space_group": "Cm", "property": "orbital make-up of the electronic states", "method": {"name": "r²SCAN, with Löwdin's projections of the states", "program": "our DFT code", "known_error": "In our tests on 61 crystals, our DFT code and VASP agreed within 0.05 eV on a centre and 1 point on a share nine times in ten, but another choice of orbitals often changes a share by 10 to 60% of itself, and typically moves a centre by 0.1 eV, or by 0.3 for an early metal's d and 0.7 for a metal's p."}, "notes": ["Our DFT code projects the states on free atoms' orbitals, made orthogonal by Löwdin's method, and our own script averages over energy, so counts and shares are approximate.", "A shell's centre is the mean energy of the middle 80% of its filled states, over all its element's atoms, and its marks are the means around their 10% and 90% points. Its count includes its share of the bonds, so a formally empty shell has one too.", "Energies are from the Fermi level, and states are counted down to −12 eV, or −17 for Ga 4s and Ga 4p. A shell may have gaps between its marks, so its centre is a mean and needn't be a level. Weight in a distant band can pull a mark far out, and the centre too.", "Densities of states are of both spins, and are converged to about 5%, except beside narrow peaks and in dips. Those at the Fermi level are averaged over about 0.1 eV, so beside a steep edge they take in its tail.", "The rest of the states lies in shells that aren't named, such as most elements' outer s, or in no orbital, as between the atoms. Most metals' empty p shells aren't projected on, so their neighbours' counts and shares take in part of that weight.", "The empty d shell of Ca is projected on for the shares, and not for the counts.", "The d shell of Ca is wide enough to take in part of the neighbours' states, so its weight at the Fermi level can be too high.", "These states are calculated without spin–orbit coupling, which would split Au 5d."], "structure": {"cell": {"a": 10.727, "b": 4.539, "c": 10.683, "beta": 93.69}, "sites": [["Ca", "2a", 0, 0, 0], ["Ca", "2a", 0.1918, 0, 0.2902], ["Ca", "2a", 0.4894, 0, 0.4969], ["Ca", "2a", 0.7017, 0, 0.7919], ["Au", "2a", 0.1902, 0, 0.5815], ["Au", "2a", 0.4149, 0, 0.8], ["Au", "2a", 0.4847, 0, 0.1933], ["Au", "2a", 0.7131, 0, 0.0781], ["Au", "2a", 0.8944, 0, 0.3093], ["Ga", "2a", 0.298, 0, 0.0093], ["Ga", "2a", 0.7891, 0, 0.5185], ["Ga", "2a", 0.9819, 0, 0.6998]], "relaxed_in": "r²SCAN", "starting_structure": "a guess, made by putting other elements into another crystal's structure, and relaxing or resizing it with learned potentials"}, "values": {"filled_shells": {"Au 5d": {"electrons_per_atom": 9.7, "centre_eV": -4.76, "lower_mark_eV": -5.7, "upper_mark_eV": -3.5}, "Ga 4s": {"electrons_per_atom": 1.5, "centre_eV": -6.33, "lower_mark_eV": -8.5, "upper_mark_eV": -1.8}, "Ga 4p": {"electrons_per_atom": 2.9, "centre_eV": -2.49, "lower_mark_eV": -5.8, "upper_mark_eV": -0.3}}, "states_at_the_fermi_level_per_eV_per_atom": 0.41, "mean_states_per_eV_per_atom_in_ranges_from_the_fermi_level": {"−1.5 to 0 eV": 0.39, "−0.3 to 0 eV": 0.49, "0 to 0.3 eV": 0.44, "0 to 1.5 eV": 0.38}, "shares_at_the_fermi_level_percent": {"Ga 4p": 42, "Ca 3d": 26, "Au 5d": 7, "Ga 4s": 3, "the rest": 22}, "states_at_the_fermi_level_per_eV_per_atom_of_its_element": {"Ca 3d": 0.32, "Au 5d": 0.069, "Ga 4s": 0.046, "Ga 4p": 0.69}}, "ground_state": {"method": "r²SCAN", "program": "our DFT code", "energy_above_hull_meV_per_atom": 1, "magnetic_order": "none"}, "notes_on_the_results": {"notes": ["Within 1.5 eV of the Fermi level the density of states, per eV and atom and averaged over about 0.1 eV, is highest (0.54) at +0.30 eV. Within 1.5 eV of the Fermi level it is lowest (0.28) at −1.20 eV."]}, "run_times": {"this_property": ["Our DFT code, r²SCAN single point with density of states, 2 runs (12 atoms, 324 k-points, 1,792-point k-mesh for the density of states): 83 s to 2.2 min each on 16 vCPUs.", "Of these, the runs added for the analysis of the shells (methods run: r²SCAN) used 22 vCPU-minutes.", "Of these, the runs added for the analysis of the Fermi level (methods run: r²SCAN) used 35 vCPU-minutes.", "A calculation may also rest on runs that weren't added for it."]}}